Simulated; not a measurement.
{"title": "Electromigration barriers: the divacancy in Zr4Al3", "crystal": {"formula": "Zr4Al3", "structure": "space group P6/mmm", "space group": "P6/mmm (191)", "r²SCAN conventional cell's edges in Å, and its angles": [5.443, 5.443, 5.382, 90.0, 90.0, 120.0]}, "method": "Plane-wave PAW DFT in our DFT code, in a periodic cell of 189 sites, at the perfect crystal's lattice at 0 K, with no spin–orbit coupling or zero-point energy. The learned potential PET-MAD proposed the starting structures, and gives none of the values. Structures and vibrations are r²SCAN's, without spin, with 0.25 eV of Gaussian smearing and k-points about 0.22 Å⁻¹ apart. Energies are single points on an interpolated mesh that is three times as fine, extrapolated from 0.15 eV of smearing to none, each with a search for lower electronic and magnetic states at 0.38 Å⁻¹. PBEsol and RPBE take those structures, scaled to their own volumes of the crystal. The smooth cutoff's middle is 360 eV in r²SCAN and 360 eV in the others. Each energy is corrected to zero pressure, by r²SCAN's stress and bulk modulus. In our usual cell, of 112 sites, the defect came too near its own image, so the whole search was repeated in this wider one. Forms or routes that had seemed lower in a narrower cell were then tried in this one by DFT, where they fitted, which gave nothing lower by over 0.03 eV (in runs that aren't listed here). The runs below include every cell's, and our tests of size began from the usual cells. The chemical potentials, and the isolated defects of its binding energy, come from a bulk cell of 112 sites. The vibrations of form 2, form 3, the saddle of hop 6, the saddle of hop 7, the saddle of hop 8, the saddle of hop 9 and the saddle of hop 11 were run separately.", "lab_check": "This method missed its lab check. The main method differed from the measured values of 12 energies of vacancies' formation and migration by 12% on average; 5 elements' activation energies of self-diffusion by 3% on average; 5 elements' diffusion coefficients at high temperatures by a factor of 6.9 on average (all too low); 7 tracers' activation energies in compounds by 27% on average (5 too high); and 4 tracers' diffusion coefficients in compounds by a factor of 110 on average (all too low). Those are in Al, Co, Cu, Mo, MoSi2, Ni2Si, Ni3Al, NiAl, TiAl and W, and we found no firm value for Ru, Rh or Ir. Only the compounds' tracers were outside our limits. Compounds were taken as exactly stoichiometric, though a slight excess of one element can move their energies by more than these misses.", "our_tests": "In r²SCAN, in five or six crystals of high symmetry, cells of over twice the size moved 24 single defects' formation energies by 2% on average (0.13 eV at most), and 10 vacancies' barriers by 2% (0.08 eV). One of those cells' 9 searches for an interstitial missed its lowest form, by 0.2 eV. Denser k-points moved such energies by under 1% on average, and prefactors by up to threefold. A second search, on another potential, repeated 20 of 20 defects' barriers, and VASP's single points differed on 13 by under 1% on average (0.04 eV at most). A search can still miss a lower form or route. ", "about": "As this defect travels it carries 1 Al atom the other way and 1 Zr atom the other way. A migration barrier is the highest saddle of the lowest route found on which the defect advances without end, over the lowest form that has the same atoms, which needn't lie on that route. How much it carries depends on its number too, so the activation energy adds its formation energy, with atoms taken from or given to the bulk. That is an effective energy at 300 °C, with the chemical potentials that the bulk's single defects set at the exact composition. Rates are from classical harmonic transition-state theory, with the forms in equilibrium with each other, and are poor for barriers under about 0.15 eV. All methods use r²SCAN's vibrations of all the free atoms, in which any mode under 1.0 THz counts as that, but for a saddle's unstable one. Diffusion is that of a walk on the listed hops. A hop with no prefactor of its own takes that of r²SCAN's limiting one, and a form with no vibrations of its own takes the entropy of r²SCAN's lowest. The walk's count of parallel paths can be threefold off. The temperatures stand for a working chip, an accelerated test and the hottest step in making its wiring, at zero pressure. The current's force isn't calculated here. Lengths are in Å, volumes in Å³, charges in e and moments in μB. Directions have three indices. Bader charges are rough, and are left out where the program found their basins unstable.", "search": {"about": "The potential tried hops of near atoms of either element into an empty site, and of two in a chain where one alone fell back. The defect had to stay within about 5 Å across, with at most three further misplaced atoms or empty sites. It sought no saddle over 7 eV. r²SCAN screened the likely hops by single points, and refined the lowest routes by climbing-image elastic bands.", "on the potential": {"forms": 322, "elastic bands": 561}, "in r²SCAN": {"single points": 41, "relaxations": 10, "elastic bands": 13}}, "effective formation energy of its lowest form, eV": {"r²SCAN": 4.18, "PBEsol": 4.14, "RPBE": 3.79, "spread": "0.39 eV, or 10% of their mean size"}, "binding energy of form 1 against its parts far apart (Al vacancy and Zr vacancy), in eV, positive if bound": {"r²SCAN": 0.24, "PBEsol": 0.16, "RPBE": 0.15}, "supercell": [[0.0, 0.0, -16.1459], [8.1645, -14.1413, 0.0], [-8.1645, -14.1413, 0.0]], "perfect crystal, in r²SCAN": {"Al": {"mean Bader charge": -0.84, "mean Bader volume": 20.6}, "Zr": {"mean Bader charge": 0.63, "mean Bader volume": 19.08}}, "forms, with energies over each method's lowest": [{"form": 1, "energy, eV": {"r²SCAN": 0.0, "PBEsol": 0.0, "RPBE": 0.0}, "in r²SCAN": {"parts": [{"part": "Al vacancy", "neighbours": {"Al": "2 at 2.68, 2 at 2.74", "Zr": "1 at 2.88, 4 at 3.09 to 3.11, 2 at 3.13"}, "neighbours in the perfect cell": {"Al": "4 at 2.72", "Zr": "4 at 3.06, 4 at 3.12"}}, {"part": "Zr vacancy", "site's multiplicity and symmetry": "2, 6mm", "neighbours": {"Zr": "1 at 2.17, 1 at 2.37, 2 at 3.40, 4 at 3.43", "Al": "5 at 3.08"}, "neighbours in the perfect cell": {"Zr": "1 at 2.58, 1 at 2.80, 6 at 3.40", "Al": "6 at 3.06"}}], "the parts' distances from each other": [3.06], "structure": {"elements, in order": "Al80Zr107", "positions": [[2.7646, -18.8545, -10.7383], [1.3763, -16.4619, -10.7372], [-1.3441, -16.5272, -5.4334], [2.6876, -18.8565, -5.4271], [1.3419, -16.5279, -5.4258], [-1.351, -16.5151, 0.0265], [2.7015, -18.8553, 0.0207], [1.3506, -16.5156, 0.0146], [-4.0821, -11.7848, -10.7649], [-0.0285, -14.1703, -10.7664], [-1.3552, -11.7742, -10.7667], [-4.0821, -11.7848, -5.3828], [-0.0009, -14.1545, -5.3882], [-1.3612, -11.7867, -5.3842], [-4.0821, -11.7846, 0.0019], [-0.0013, -14.1533, 0.007], [-1.361, -11.7889, 0.0028], [1.3743, -21.2354, -10.7429], [-2.7151, -9.4261, -10.7656], [-4.07, -7.0735, -10.7662], [1.345, -21.1848, -5.4269], [-2.7224, -9.4276, -5.3826], [-4.0922, -7.0659, -5.3891], [1.3508, -21.1947, 0.0252], [-2.7249, -9.426, 0.0009], [-4.0917, -7.0657, 0.0096], [1.3516, -11.8004, -10.7647], [5.442, -14.1412, -10.7647], [4.0779, -11.7859, -10.7611], [1.3602, -11.7866, -5.3851], [5.4408, -14.1426, -5.3837], [4.082, -11.7847, -5.3817], [1.3602, -11.7889, 0.0021], [5.4398, -14.1433, 0.0005], [4.0821, -11.7849, -0.001], [-1.3566, -7.0706, -10.7654], [2.7168, -9.4301, -10.7636], [1.3611, -7.0697, -10.7647], [-1.3613, -7.0698, -5.3834], [2.7232, -9.4265, -5.3832], [1.3629, -7.0694, -5.3837], [-1.3641, -7.069, 0.0005], [2.7242, -9.4262, -0.0003], [1.364, -7.0689, 0.0004], [4.0822, -16.4896, -10.7662], [0.0035, -4.7107, -10.7612], [-1.3561, -2.3541, -10.7636], [4.0701, -16.5054, -5.3932], [0.0003, -4.7137, -5.3818], [-1.3626, -2.3579, -5.3832], [4.0735, -16.5038, 0.0091], [0.0005, -4.7139, -0.001], [-1.3632, -2.3586, -0.0003], [4.0748, -7.0663, -10.7663], [-0.0037, -23.5809, -10.7662], [-1.3829, -21.249, -10.7382], [4.0945, -7.0638, -5.3931], [0.0008, -23.558, -5.389], [-1.3427, -21.1834, -5.4271], [4.0915, -7.0658, 0.0091], [0.0004, -23.5582, 0.0097], [-1.3506, -21.1947, 0.0207], [1.3791, -2.357, -10.7647], [-2.7607, -18.8504, -10.7374], [-4.043, -16.4878, -10.7665], [1.3628, -2.3575, -5.3851], [-2.6865, -18.8537, -5.4257], [-4.0704, -16.5041, -5.3882], [1.3649, -2.3586, 0.0021], [-2.7014, -18.8549, 0.0146], [-4.0712, -16.5031, 0.0069], [6.8016, -11.7881, -10.7653], [-5.4546, -14.1411, -10.7666], [-6.8083, -11.7893, -10.7656], [6.8032, -11.7835, -5.3834], [-5.4409, -14.1421, -5.3842], [-6.8034, -11.7838, -5.3826], [6.804, -11.7807, 0.0005], [-5.439, -14.1433, 0.0027], [-6.8034, -11.7807, 0.0009], [-0.0011, -18.8541, -7.1881], [0.0118, -15.6685, -8.0805], [2.729, -17.269, -8.0991], [0.0002, -18.8555, -4.0491], [0.002, -18.8587, -1.4036], [-0.0001, -15.7309, -2.7003], [2.7045, -17.2923, -2.7005], [-0.0001, -18.8547, -14.6202], [-0.0037, -18.8486, -11.7284], [0.0264, -15.7297, -13.4267], [2.6871, -17.2924, -13.4055], [-2.7499, -14.092, -9.3648], [-2.7204, -14.1433, -6.7894], [-2.721, -11.0046, -8.0761], [-0.003, -12.5813, -8.08], [-2.7186, -14.1463, -3.983], [-2.718, -14.1475, -1.3961], [-2.7219, -11.0016, -2.6911], [-0.0001, -12.5823, -2.6937], [-2.7184, -14.1468, -14.7326], [-2.7379, -14.1129, -12.1599], [-2.7207, -11.0039, -13.4528], [-0.004, -12.5876, -13.4476], [-5.4468, -9.421, -9.3658], [-5.4429, -9.4279, -6.7827], [2.7547, -20.4487, -8.0944], [-2.7224, -7.8538, -8.0754], [-5.445, -9.4241, -3.9811], [-5.447, -9.4207, -1.398], [2.7059, -20.4168, -2.6996], [-2.7289, -7.8517, -2.6936], [-5.446, -9.4223, -14.7432], [-5.4397, -9.4332, -12.171], [2.6943, -20.4049, -13.4005], [-2.726, -7.8521, -13.4529], [2.7142, -14.1438, -9.3657], [2.7117, -14.1475, -6.782], [2.7217, -10.9963, -8.074], [5.4408, -12.5714, -8.0741], [2.7198, -14.1458, -3.9821], [2.7187, -14.148, -1.3999], [2.7233, -10.9989, -2.6923], [5.4405, -12.5701, -2.6922], [2.7128, -14.1506, -14.7433], [2.7239, -14.1336, -12.1697], [2.7225, -10.9958, -13.4552], [5.4426, -12.5703, -13.4557], [0.0041, -9.4236, -9.3622], [0.0014, -9.4275, -6.7836], [0.0022, -6.2838, -8.0742], [2.7232, -7.8557, -8.0754], [0.0005, -9.4282, -3.9807], [-0.0007, -9.4284, -1.402], [0.0013, -6.2828, -2.6923], [2.7291, -7.8527, -2.6937], [0.0008, -9.4272, -14.7466], [0.0033, -9.4227, -12.1673], [0.0005, -6.2847, -13.4557], [2.7245, -7.8569, -13.4539], [-2.7205, -4.7147, -9.3637], [-2.7232, -4.7144, -6.7821], [5.4415, -15.7139, -8.0754], [-0.0024, -3.1415, -8.074], [-2.728, -4.7138, -3.9827], [-2.7292, -4.7138, -1.3994], [5.436, -15.7174, -2.6937], [-0.0009, -3.1441, -2.6923], [-2.7271, -4.714, -14.7435], [-2.7096, -4.7145, -12.1702], [5.4422, -15.7154, -13.4539], [-0.003, -3.1418, -13.4552], [5.4432, -9.429, -9.3636], [5.4443, -9.4265, -6.782], [-2.7382, -20.4254, -8.0991], [0.0025, -22.0376, -8.0943], [5.4462, -9.422, -3.9826], [5.4469, -9.4209, -1.3994], [-2.7058, -20.4159, -2.7005], [-0.0005, -21.9794, -2.6996], [5.446, -9.4227, -14.7434], [5.4378, -9.4382, -12.1701], [-2.6968, -20.4008, -13.4055], [-0.0049, -21.9633, -13.4005], [2.7273, -4.7087, -9.3657], [2.7317, -4.7084, -6.782], [-5.4319, -15.7157, -8.08], [-2.7658, -17.2723, -8.0805], [2.7262, -4.7145, -3.9821], [2.7287, -4.7146, -1.3999], [-5.4324, -15.7186, -2.6937], [-2.7056, -17.2929, -2.7004], [2.7339, -4.7109, -14.7433], [2.7137, -4.7119, -12.1697], [-5.4258, -15.7179, -13.4476], [-2.7199, -17.3153, -13.4269], [-0.0055, -0.0016, -9.3621], [-0.0009, -0.0012, -6.7835], [-0.0018, -25.1382, -8.0754], [-5.4384, -12.5734, -8.0761], [0.0003, -0.0008, -3.9806], [0.0011, 0.0002, -1.402], [-0.0003, -25.1314, -2.6936], [-5.4405, -12.5712, -2.6912], [-0.0006, -0.0004, -14.7466], [-0.0057, -0.0004, -12.1672], [-0.0013, -25.1341, -13.4528], [-5.4389, -12.5733, -13.4528]]}}}, {"form": 2, "energy, eV": {"r²SCAN": 0.16, "PBEsol": 0.12, "RPBE": 0.12}, "in r²SCAN": {"parts": ["Al vacancy", {"part": "Zr vacancy", "site's multiplicity and symmetry": "2, 6mm"}], "the parts' distances from each other": [4.92], "its vibrations' entropy over form 1's, with thermal expansion, in k": 0.4, "its share of these defects at 300 °C": 0.05}}, {"form": 3, "energy, eV": {"r²SCAN": 0.18, "PBEsol": 0.1, "RPBE": 0.12}, "in r²SCAN": {"parts": ["Al vacancy", {"part": "Zr vacancy", "site's multiplicity and symmetry": "2, 6mm"}], "the parts' distances from each other": [4.82], "its vibrations' entropy over form 1's, with thermal expansion, in k": 0.9, "its share of these defects at 300 °C": 0.05}}, {"form": 4, "energy, eV": {"r²SCAN": 0.85, "PBEsol": 0.69, "RPBE": 0.77}, "in r²SCAN": {"parts": ["Al vacancy", "Al vacancy", {"part": "Al on Zr's site", "site's multiplicity and symmetry": "2, -6m2"}], "the parts' distances from each other, from an antisite's lattice site": [5.38, 3.12, 3.12]}}, {"form": 5, "energy, eV": {"r²SCAN": 1.26, "PBEsol": 1.08, "RPBE": 1.11}, "in r²SCAN": {"parts": [{"part": "Zr vacancy", "site's multiplicity and symmetry": "2, 6mm"}, {"part": "Zr vacancy", "site's multiplicity and symmetry": "2, 6mm"}, "Zr on Al's site"], "the parts' distances from each other, from an antisite's lattice site": [6.02, 4.82, 3.06], "other atoms far off any site, with that distance": [["Zr", 0.87]]}}, {"form": 6, "energy, eV": {"r²SCAN": 1.28, "PBEsol": 1.17, "RPBE": 1.17}, "in r²SCAN": {"parts": ["Al vacancy", {"part": "Zr vacancy", "site's multiplicity and symmetry": "2, -6m2"}], "the parts' distances from each other": [3.12]}}, {"form": 7, "energy, eV": {"r²SCAN": 1.46, "PBEsol": 1.28, "RPBE": 1.29}, "in r²SCAN": {"parts": [{"part": "Zr vacancy", "site's multiplicity and symmetry": "2, 6mm"}, {"part": "Zr vacancy", "site's multiplicity and symmetry": "2, 6mm"}, "Zr on Al's site"], "the parts' distances from each other, from an antisite's lattice site": [5.44, 3.06, 3.06], "other atoms far off any site, with that distance": [["Zr", 0.68]]}}, {"form": 8, "energy, eV": {"r²SCAN": 1.57, "PBEsol": 1.38, "RPBE": 1.41}, "in r²SCAN": {"parts": [{"part": "Zr vacancy", "site's multiplicity and symmetry": "2, 6mm"}, {"part": "Zr vacancy", "site's multiplicity and symmetry": "2, 6mm"}, "Zr on Al's site"], "the parts' distances from each other, from an antisite's lattice site": [6.12, 3.06, 3.06], "other atoms far off any site, with that distance": [["Zr", 0.78]]}}], "hops, with energies likewise": [{"hop": 1, "from form": 1, "to form": 1, "moves": ["Zr goes 1.93 Å along about ⟨001⟩, from Zr's site to Zr's site"], "saddle, eV": {"r²SCAN": 0.32, "PBEsol": 0.27, "RPBE": 0.26}}, {"hop": 2, "from form": 1, "to form": 1, "moves": ["Al goes 2.75 Å along about ⟨100⟩, from Al's site to Al's site", "Zr swings aside and back"], "saddle, eV": {"r²SCAN": 1.17, "PBEsol": 0.89, "RPBE": 0.92}, "note": "To within 0.15 Å, its saddle is also that of hop 3, and they share its rate in the diffusion."}, {"hop": 3, "from form": 3, "to form": 3, "moves": ["Al goes 2.54 Å along about ⟨100⟩, from Al's site to Al's site"], "saddle, eV": {"r²SCAN": 1.17, "PBEsol": 0.89, "RPBE": 0.92}, "note": "To within 0.15 Å, its saddle is also that of hop 2, and they share its rate in the diffusion."}, {"hop": 4, "from form": 5, "to form": 7, "moves": ["Zr goes 1.86 Å along about ⟨001⟩, from Zr's site to Zr's site"], "saddle, eV": {"r²SCAN": 1.51, "PBEsol": 1.27, "RPBE": 1.3}, "note": "To within 0.15 Å, its saddle is also that of hop 5, and they share its rate in the diffusion."}, {"hop": 5, "from form": 7, "to form": 5, "moves": ["Zr goes 1.76 Å along about ⟨001⟩, from Zr's site to Zr's site"], "saddle, eV": {"r²SCAN": 1.51, "PBEsol": 1.27, "RPBE": 1.3}, "note": "To within 0.15 Å, its saddle is also that of hop 4, and they share its rate in the diffusion."}, {"hop": 6, "from form": 1, "to form": 8, "moves": ["Zr goes 2.38 Å, from Zr's site to Al's site"], "saddle, eV": {"r²SCAN": 1.67, "PBEsol": 1.48, "RPBE": 1.53}, "r²SCAN Vineyard prefactor from form 1, THz": 36.0}, {"hop": 7, "from form": 8, "to form": 8, "moves": ["Zr goes 1.57 Å along about ⟨01-1⟩"], "saddle, eV": {"r²SCAN": 1.69, "PBEsol": 1.57, "RPBE": 1.51}, "r²SCAN Vineyard prefactor from form 1, THz": 110.0}, {"hop": 8, "from form": 1, "to form": 7, "moves": ["Zr goes 3.19 Å, from Zr's site to Al's site"], "saddle, eV": {"r²SCAN": 1.68, "PBEsol": 1.46, "RPBE": 1.5}, "r²SCAN Vineyard prefactor from form 1, THz": 34.0, "note": "To within 0.15 Å, its saddle is also that of hop 9, and they share its rate in the diffusion."}, {"hop": 9, "from form": 7, "to form": 1, "moves": ["Zr goes 2.59 Å, from Al's site to Zr's site"], "saddle, eV": {"r²SCAN": 1.68, "PBEsol": 1.46, "RPBE": 1.5}, "r²SCAN Vineyard prefactor from form 1, THz": 34.0, "note": "To within 0.15 Å, its saddle is also that of hop 8, and they share its rate in the diffusion."}, {"hop": 10, "from form": 3, "to form": 5, "moves": ["Zr goes 2.41 Å, from Zr's site to off the sites"], "saddle, eV": {"r²SCAN": 1.66, "PBEsol": 1.43, "RPBE": 1.47}, "r²SCAN Vineyard prefactor from form 1, THz": 30.0}, {"hop": 11, "from form": 6, "to form": 4, "moves": ["Al goes 3.21 Å, from Al's site to Zr's site"], "saddle, eV": {"r²SCAN": 2.16, "PBEsol": 1.97, "RPBE": 1.93}, "r²SCAN Vineyard prefactor from form 1, THz": 1.4}, {"hop": 12, "from form": 6, "to form": 1, "moves": ["Zr goes 3.53 Å, from Zr's site to Zr's site"], "saddle, eV": {"r²SCAN": 2.35, "PBEsol": 2.08, "RPBE": 2.11}, "r²SCAN Vineyard prefactor from form 1, THz": 5.9}], "directions": {"in the basal plane": {"the hops in one period of r²SCAN's route, each in some orientation and sense": [10, 4, 5, 10, 3, 3, 3], "limiting hop": {"r²SCAN": 10, "PBEsol": 10, "RPBE": 10}, "migration barrier, eV": {"r²SCAN": 1.66, "PBEsol": 1.43, "RPBE": 1.47, "spread": "0.23 eV, or 15% of their mean size"}, "form 1 isn't on this route, whose barrier from its own lowest form is, in eV": {"r²SCAN": 1.48, "PBEsol": 1.34, "RPBE": 1.35}, "activation energy, with its formation, eV": {"r²SCAN": 5.85, "PBEsol": 5.57, "RPBE": 5.27, "spread": "0.58 eV, or 10% of their mean size"}, "r²SCAN migration volume": -0.5, "rates": {"r²SCAN unstable mode, i THz": 2.6, "r²SCAN Vineyard prefactor from form 1, in the fixed cell, THz": 30.0, "prefactor with thermal expansion, as used, THz": 27.0, "log10 of the passages over one such saddle each way, per second, over the number of defects in the lowest form": {"100 °C": {"r²SCAN": -9.0, "PBEsol": -5.9, "RPBE": -6.5, "spread": 3.1}, "300 °C": {"r²SCAN": -1.2, "PBEsol": 0.8, "RPBE": 0.5, "spread": 2.0}, "400 °C": {"r²SCAN": 1.0, "PBEsol": 2.7, "RPBE": 2.4, "spread": 1.7}}}, "log10 of the defect's own diffusion coefficient at 300 °C, in cm²/s": {"r²SCAN": -16.3, "PBEsol": -14.5, "RPBE": -14.8}, "limiting saddle, in r²SCAN": {"moving atoms": [{"element": "Zr", "off the straight line": 0.08, "neighbours": {"Zr": "1 at 2.74, 2 at 2.82, 1 at 3.10", "Al": "2 at 2.76"}}], "structure": {"elements, in order": "Al80Zr107", "positions": [[2.6728, -18.8381, -10.7087], [1.2256, -16.5071, -10.6706], [-1.3815, -16.4622, -5.3402], [2.7708, -18.8636, -5.3954], [1.4058, -16.4657, -5.3331], [-1.3579, -16.5031, 0.0026], [2.6983, -18.8523, -0.01], [1.3455, -16.5096, -0.012], [-4.0965, -11.7598, -10.7889], [0.1221, -14.0788, -10.8896], [-1.3558, -11.7851, -10.7701], [-4.0632, -11.8173, -5.4211], [-0.0049, -14.1358, -5.3617], [-1.3635, -11.8126, -5.4161], [-4.0813, -11.786, 0.0026], [-0.0064, -14.1441, -0.0107], [-1.3657, -11.787, -0.0041], [1.3369, -21.1707, -10.72], [-2.722, -9.4267, -10.775], [-4.0964, -7.0596, -10.7574], [1.3854, -21.2547, -5.4083], [-2.7158, -9.4489, -5.3988], [-4.0687, -7.0868, -5.3849], [1.3492, -21.1919, -0.0137], [-2.7271, -9.4256, 0.0002], [-4.0939, -7.065, -0.0071], [1.3785, -11.7635, -10.7747], [5.446, -14.1402, -10.7582], [4.0917, -11.7777, -10.7672], [1.359, -11.7918, -5.3899], [5.458, -14.1435, -5.3817], [4.0876, -11.7897, -5.3881], [1.3608, -11.7807, -0.0056], [5.4396, -14.1403, -0.0005], [4.085, -11.7798, -0.0005], [-1.3674, -7.0712, -10.7633], [2.7329, -9.4131, -10.7629], [1.3583, -7.0727, -10.7582], [-1.3581, -7.0835, -5.3882], [2.7189, -9.4397, -5.3825], [1.3552, -7.0847, -5.3817], [-1.3685, -7.069, -0.0015], [2.7257, -9.4208, -0.0018], [1.3616, -7.0671, -0.0005], [4.0397, -16.4936, -10.7509], [-0.0105, -4.7185, -10.7673], [-1.3789, -2.3595, -10.7629], [4.1092, -16.4981, -5.3693], [0.002, -4.721, -5.3881], [-1.3489, -2.3606, -5.3825], [4.0697, -16.5013, -0.0021], [-0.0054, -4.7138, -0.0005], [-1.3686, -2.3571, -0.0019], [4.0996, -7.0315, -10.7509], [-0.0025, -23.5511, -10.7574], [-1.3511, -21.1612, -10.7087], [4.0687, -7.0939, -5.3693], [0.0073, -23.5886, -5.3849], [-1.378, -21.259, -5.3954], [4.0913, -7.0613, -0.0021], [0.001, -23.5559, -0.0071], [-1.3516, -21.1904, -0.01], [1.3337, -2.3617, -10.7747], [-2.6462, -18.7425, -10.6706], [-4.1975, -16.5727, -10.8896], [1.368, -2.359, -5.3899], [-2.7721, -18.8779, -5.3331], [-4.0845, -16.4912, -5.3617], [1.3576, -2.355, -0.0056], [-2.704, -18.8476, -0.012], [-4.0766, -16.4941, -0.0107], [6.8076, -11.7789, -10.7633], [-5.4448, -14.146, -10.77], [-6.8042, -11.7835, -10.775], [6.8136, -11.7931, -5.3881], [-5.4172, -14.1531, -5.4162], [-6.7881, -11.8, -5.3988], [6.8062, -11.7769, -0.0014], [-5.4383, -14.1383, -0.0041], [-6.8026, -11.7786, 0.0002], [0.0299, -18.9067, -8.9667], [0.136, -15.7548, -7.9137], [2.7627, -17.2714, -8.0392], [0.0028, -18.8598, -4.4128], [0.0008, -18.8563, -1.4954], [-0.0001, -15.7364, -2.7153], [2.7036, -17.3017, -2.7251], [-0.0052, -18.8461, -14.7174], [-0.0101, -18.8375, -12.0876], [-0.0119, -15.6869, -13.447], [2.6762, -17.2777, -13.4282], [-2.0017, -15.3881, -9.7197], [-2.6778, -14.2169, -6.9296], [-2.7058, -11.0147, -8.1026], [0.006, -12.6265, -8.1001], [-2.7255, -14.1343, -3.9997], [-2.7226, -14.1394, -1.4138], [-2.7196, -11.0059, -2.7025], [-0.0021, -12.5768, -2.6996], [-2.7232, -14.1384, -14.7313], [-2.7323, -14.1225, -12.0424], [-2.7196, -11.0108, -13.4389], [0.0073, -12.5574, -13.4739], [-5.4344, -9.4424, -9.3738], [-5.4343, -9.4425, -6.7907], [2.75, -20.4454, -8.0557], [-2.7228, -7.8759, -8.08], [-5.4326, -9.4456, -3.9855], [-5.4449, -9.4243, -1.406], [2.6998, -20.4177, -2.7375], [-2.7254, -7.8616, -2.6977], [-5.4485, -9.418, -14.7507], [-5.4552, -9.4063, -12.1742], [2.696, -20.4058, -13.4389], [-2.7353, -7.8489, -13.4536], [2.7364, -14.1374, -9.3588], [2.7343, -14.1475, -6.7739], [2.7205, -11.0082, -8.076], [5.4483, -12.5733, -8.0771], [2.7343, -14.1344, -3.9689], [2.7195, -14.1425, -1.3986], [2.7206, -11.0009, -2.6917], [5.4482, -12.5735, -2.6919], [2.7109, -14.143, -14.7535], [2.7461, -14.1303, -12.1783], [2.7304, -10.9863, -13.4607], [5.4467, -12.5633, -13.4563], [-0.0125, -9.4515, -9.3715], [-0.0019, -9.4459, -6.7928], [0.0002, -6.2912, -8.0771], [2.7212, -7.8643, -8.0709], [-0.0016, -9.438, -3.986], [-0.0025, -9.4279, -1.4034], [0.0004, -6.2912, -2.6919], [2.7231, -7.8596, -2.6909], [-0.0016, -9.4212, -14.748], [0.005, -9.4082, -12.1765], [-0.0077, -6.2849, -13.4563], [2.7309, -7.8455, -13.4505], [-2.7251, -4.7122, -9.3656], [-2.7179, -4.7181, -6.7815], [5.4501, -15.7162, -8.0709], [0.0087, -3.1463, -8.076], [-2.7077, -4.7214, -3.9735], [-2.7293, -4.7151, -1.4008], [5.4452, -15.7156, -2.6908], [0.0023, -3.1428, -2.6917], [-2.7369, -4.71, -14.7445], [-2.7416, -4.7079, -12.1608], [5.429, -15.7153, -13.4506], [-0.0153, -3.1439, -13.4607], [5.4435, -9.4236, -9.3656], [5.445, -9.4328, -6.7815], [-2.7529, -20.4558, -8.0393], [0.0023, -22.0317, -8.0558], [5.4428, -9.4433, -3.9735], [5.4481, -9.4215, -1.4007], [-2.6971, -20.4198, -2.7251], [0.0035, -21.9745, -2.7375], [5.4475, -9.4123, -14.7445], [5.448, -9.4072, -12.1608], [-2.7041, -20.384, -13.4282], [-0.005, -21.9652, -13.4389], [2.7107, -4.7247, -9.3588], [2.7205, -4.7279, -6.7739], [-5.3971, -15.746, -8.1001], [-2.7529, -17.4227, -7.9137], [2.7092, -4.7214, -3.9689], [2.7236, -4.7126, -1.3986], [-5.4361, -15.7141, -2.6996], [-2.7008, -17.2957, -2.7153], [2.7283, -4.7054, -14.7535], [2.6997, -4.7295, -12.1783], [-5.4575, -15.7125, -13.4739], [-2.7378, -17.2607, -13.447], [0.027, -0.0011, -9.3715], [0.0169, -0.0075, -6.7928], [0.0176, -25.1488, -8.08], [-5.437, -12.5916, -8.1026], [0.0099, -0.0038, -3.986], [0.0015, 0.002, -1.4035], [0.0066, -25.1394, -2.6977], [-5.4378, -12.5753, -2.7025], [-0.0046, 0.0047, -14.748], [-0.0192, 0.0054, -12.1765], [0.0006, -25.1245, -13.4536], [-5.4335, -12.5777, -13.4389]]}}}, "along c": {"the hops in one period of r²SCAN's route, each in some orientation and sense": [12, 1, 12, 11, 11], "limiting hop": {"r²SCAN": 12, "PBEsol": 12, "RPBE": 12}, "migration barrier, eV": {"r²SCAN": 2.35, "PBEsol": 2.08, "RPBE": 2.11, "spread": "0.27 eV, or 12% of their mean size"}, "activation energy, with its formation, eV": {"r²SCAN": 6.53, "PBEsol": 6.23, "RPBE": 5.9, "spread": "0.63 eV, or 10% of their mean size"}, "r²SCAN migration volume": 4.8, "rates": {"r²SCAN unstable mode, i THz": 2.6, "r²SCAN Vineyard prefactor from form 1, in the fixed cell, THz": 5.9, "prefactor with thermal expansion, as used, THz": 16.0, "log10 of the passages over one such saddle each way, per second, over the number of defects in the lowest form": {"100 °C": {"r²SCAN": -18.5, "PBEsol": -15.0, "RPBE": -15.3, "spread": 3.5}, "300 °C": {"r²SCAN": -7.5, "PBEsol": -5.1, "RPBE": -5.3, "spread": 2.4}, "400 °C": {"r²SCAN": -4.4, "PBEsol": -2.4, "RPBE": -2.6, "spread": 2.0}}}, "log10 of the defect's own diffusion coefficient at 300 °C, in cm²/s": {"r²SCAN": -22.4, "PBEsol": -20.3, "RPBE": -20.3}, "limiting saddle, in r²SCAN": {"moving atoms": [{"element": "Zr", "off the straight line": 0.7, "neighbours": {"Al": "1 at 2.77, 1 at 2.92", "Zr": "2 at 2.88, 1 at 2.92, 1 at 3.42"}, "moment": -0.24}], "structure": {"elements, in order": "Al80Zr107", "positions": [[2.7202, -18.8432, -10.7668], [1.5202, -16.435, -11.0006], [-1.3763, -16.5033, -5.3429], [2.6978, -18.8409, -5.4083], [1.3502, -16.4989, -5.362], [-1.3505, -16.5076, 0.0194], [2.7236, -18.8619, -0.0039], [1.3672, -16.5068, -0.0078], [-4.0725, -11.7977, -10.751], [-0.0259, -14.2593, -10.7621], [-1.3471, -11.8134, -10.7485], [-4.0869, -11.7802, -5.3798], [-0.0053, -14.1351, -5.3274], [-1.3615, -11.7944, -5.3821], [-4.0765, -11.7882, 0.0086], [0.0049, -14.1486, 0.0018], [-1.357, -11.7893, 0.0098], [1.3776, -21.2315, -10.7833], [-2.7129, -9.4391, -10.7567], [-4.0784, -7.0707, -10.7676], [1.3472, -21.1892, -5.4032], [-2.7258, -9.428, -5.3864], [-4.0957, -7.0633, -5.3982], [1.3634, -21.2086, 0.0107], [-2.7174, -9.4316, 0.0053], [-4.0783, -7.0746, 0.0022], [1.3543, -11.8341, -10.7538], [5.4563, -14.1383, -10.7671], [4.0851, -11.7865, -10.7524], [1.3543, -11.7941, -5.3838], [5.4398, -14.1408, -5.3846], [4.0805, -11.7834, -5.3829], [1.3659, -11.788, 0.006], [5.4522, -14.1411, -0.004], [4.0887, -11.7852, -0.0011], [-1.3567, -7.0806, -10.7558], [2.7219, -9.4403, -10.7532], [1.3625, -7.0794, -10.7552], [-1.3686, -7.0723, -5.3863], [2.7177, -9.4307, -5.3836], [1.355, -7.0752, -5.3811], [-1.356, -7.0761, 0.0042], [2.7267, -9.4297, 0.005], [1.3668, -7.0743, 0.0076], [4.1265, -16.5, -10.7877], [0.0016, -4.7196, -10.7569], [-1.3412, -2.3572, -10.7664], [4.0656, -16.4992, -5.3939], [-0.0106, -4.7171, -5.3786], [-1.3699, -2.3571, -5.3826], [4.0941, -16.5017, -0.0111], [0.0084, -4.7186, 0.0044], [-1.3498, -2.3595, -0.0026], [4.0931, -7.0615, -10.754], [0.0026, -23.5664, -10.7641], [-1.3569, -21.2066, -10.7597], [4.0803, -7.0707, -5.3865], [-0.0029, -23.5561, -5.3933], [-1.3618, -21.1957, -5.3986], [4.0902, -7.0732, 0.0108], [0.006, -23.5665, 0.0055], [-1.3509, -21.2075, 0.0126], [1.3844, -2.3638, -10.7522], [-2.7194, -18.8351, -10.7644], [-4.02, -16.505, -10.7288], [1.348, -2.3558, -5.3709], [-2.726, -18.8529, -5.3568], [-4.0951, -16.4945, -5.3341], [1.3703, -2.3594, 0.0108], [-2.7074, -18.8584, 0.0169], [-4.0709, -16.502, 0.0163], [6.8095, -11.7831, -10.7585], [-5.4429, -14.1482, -10.752], [-6.8011, -11.7874, -10.7561], [6.8024, -11.7793, -5.3858], [-5.4512, -14.1357, -5.3715], [-6.808, -11.7781, -5.3815], [6.8107, -11.7839, 0.0011], [-5.4342, -14.1443, 0.0117], [-6.797, -11.785, 0.0055], [-0.4307, -17.6039, -9.4237], [-0.0359, -18.8293, -6.839], [2.7037, -17.2573, -8.1102], [-0.0043, -18.8491, -4.0141], [0.0076, -18.8635, -1.4021], [-0.0005, -15.7168, -2.6961], [2.7247, -17.2892, -2.6886], [0.0117, -18.8566, -14.6988], [0.0242, -18.8601, -12.0216], [0.0325, -15.7261, -13.4727], [2.7584, -17.2946, -13.4961], [-2.7608, -14.1351, -9.3599], [-2.757, -14.1263, -6.7721], [-2.7041, -11.0294, -8.071], [-0.0046, -12.6102, -8.0706], [-2.7184, -14.1438, -3.9824], [-2.715, -14.1445, -1.3879], [-2.7223, -11.0027, -2.6882], [-0.0005, -12.5659, -2.6747], [-2.7104, -14.1493, -14.7228], [-2.7245, -14.1342, -12.1395], [-2.7133, -11.0161, -13.444], [0.0059, -12.5929, -13.4526], [-5.4489, -9.4099, -9.3656], [-5.4511, -9.4135, -6.7911], [2.7004, -20.38, -8.1006], [-2.7388, -7.8491, -8.077], [-5.4479, -9.4213, -3.987], [-5.4397, -9.4274, -1.4013], [2.7161, -20.4247, -2.6992], [-2.7226, -7.8557, -2.694], [-5.4375, -9.4285, -14.7424], [-5.43, -9.4456, -12.1676], [2.7205, -20.4212, -13.4367], [-2.7148, -7.8626, -13.4503], [2.7422, -14.1572, -9.3856], [2.7493, -14.1262, -6.7802], [2.7023, -11.0258, -8.0719], [5.4356, -12.5752, -8.0754], [2.7157, -14.1463, -3.9966], [2.7235, -14.1455, -1.4078], [2.7244, -11.0006, -2.6908], [5.4441, -12.5682, -2.6922], [2.7281, -14.1469, -14.7614], [2.7619, -14.1162, -12.1859], [2.7284, -11.0039, -13.4503], [5.4571, -12.5665, -13.4585], [0.0034, -9.4639, -9.3559], [-0.0037, -9.4532, -6.7848], [-0.0051, -6.2888, -8.0712], [2.7232, -7.8595, -8.07], [-0.0027, -9.4341, -3.9776], [0.003, -9.4281, -1.3973], [0.0, -6.2874, -2.6895], [2.7207, -7.8578, -2.6876], [0.0067, -9.433, -14.7374], [0.0083, -9.4472, -12.1566], [0.0069, -6.2921, -13.4477], [2.7296, -7.8589, -13.4437], [-2.7516, -4.7118, -9.3666], [-2.7494, -4.7056, -6.791], [5.4174, -15.7196, -8.078], [-0.0134, -3.146, -8.0692], [-2.7368, -4.7114, -3.986], [-2.7152, -4.7187, -1.4052], [5.4424, -15.7133, -2.6948], [-0.0014, -3.1469, -2.6872], [-2.707, -4.721, -14.7499], [-2.6985, -4.7212, -12.1785], [5.4688, -15.7116, -13.4684], [0.0122, -3.149, -13.4504], [5.4552, -9.4082, -9.3638], [5.4433, -9.4186, -6.7877], [-2.714, -20.3773, -8.0815], [-0.0124, -21.987, -8.0912], [5.4429, -9.4255, -3.9841], [5.4474, -9.4265, -1.3992], [-2.7165, -20.4275, -2.6859], [-0.0003, -21.992, -2.6931], [5.4505, -9.4271, -14.7391], [5.441, -9.4385, -12.1647], [-2.703, -20.4184, -13.4317], [0.0037, -21.9853, -13.4299], [2.711, -4.724, -9.3535], [2.7175, -4.7083, -6.7704], [-5.4383, -15.7182, -8.0576], [-2.8916, -17.2834, -7.9678], [2.7197, -4.7146, -3.9646], [2.7254, -4.7191, -1.3867], [-5.4414, -15.7129, -2.6771], [-2.7274, -17.2907, -2.6559], [2.7398, -4.7133, -14.7318], [2.7345, -4.7115, -12.1531], [-5.4113, -15.7221, -13.4334], [-2.7064, -17.3097, -13.4327], [-0.0003, -0.0021, -9.3587], [-0.0061, 0.0002, -6.7819], [-0.0008, -25.1196, -8.0762], [-5.4397, -12.5752, -8.0692], [-0.0054, 0.0034, -3.9787], [0.0064, -0.0006, -1.3996], [0.001, -25.1351, -2.6899], [-5.4413, -12.569, -2.6848], [0.0107, -0.0027, -14.7408], [0.0125, -0.0023, -12.1603], [0.0073, -25.138, -13.4507], [-5.4325, -12.5787, -13.4456]]}}}}, "in a cell of 112 sites, which isn't used": {"effective formation energy, eV": {"r²SCAN": 4.13, "PBEsol": 4.07, "RPBE": 3.71}, "migration barrier, eV": {"in the basal plane": {"r²SCAN": 1.63, "PBEsol": 1.4, "RPBE": 1.42}, "along c": {"r²SCAN": 2.44, "PBEsol": 2.15, "RPBE": 2.18}}}, "for reference, copper's vacancy, calculated alike": {"migration barrier, eV": {"r²SCAN": 0.81, "PBEsol": 0.82, "RPBE": 0.69}, "activation energy, with its formation, eV": {"r²SCAN": 1.96, "PBEsol": 2.07, "RPBE": 1.68}}, "doubts": ["Some of these results are doubtful; see the notes after them."], "notes_on_the_results": {"doubts": ["The potential's search left paths untried or unsettled that might be lower along c.", "The search found other magnetic states, lower by up to 0.18 eV in r²SCAN. Their energies are used, but their structures weren't relaxed again. r²SCAN tends to overstate metals' magnetism."]}, "run_times": ["r²SCAN relaxation of the crystal, and its stresses in each functional, in our DFT code (7 atoms): 95 s on 16 vCPUs (AMD EPYC).", "r²SCAN relaxation in our DFT code (112 atoms): 14 s on 16 vCPUs (AMD EPYC).", "r²SCAN single point, with a search for lower electronic states, in our DFT code, 4 runs (112 to 187 atoms): 435 to 2,942 s each on 16 vCPUs (AMD EPYC, AMD EPYC 9755, Intel Xeon 6975P-C).", "PBEsol single point, with a search for lower electronic states, in our DFT code, 17 runs (112 to 187 atoms): 233 to 2,790 s each on 16 vCPUs (AMD EPYC, AMD EPYC 9R45, Intel Xeon, Intel Xeon 6975P-C, Intel Xeon Platinum 8259CL, Intel Xeon Platinum 8375C).", "RPBE single point, with a search for lower electronic states, in our DFT code, 17 runs (112 to 187 atoms): 286 to 3,460 s each on 16 vCPUs (AMD EPYC, AMD EPYC 9755, AMD EPYC 9R45, Intel Xeon, Intel Xeon 6975P-C, Intel Xeon Platinum 8259CL).", "r²SCAN vibrations in our DFT code, 8 runs (110 to 189 atoms): 16 to 1,471 s each on one H200.", "search for forms and paths on a learned potential, 2 runs (110 to 187 atoms): 5,881 to 10,212 s each on 16 vCPUs (AMD EPYC).", "r²SCAN single points on proposed structures in our DFT code, 8 runs (110 atoms): 16 to 24 s each on one H200.", "r²SCAN relaxation in our DFT code, 13 runs (110 to 189 atoms): 8 to 16 s each on one H200.", "r²SCAN climbing-image elastic band in our DFT code, 16 runs (110 atoms): 28 to 46 s each on one H200.", "r²SCAN single point, with a search for lower electronic states, in our DFT code, 23 runs (110 to 189 atoms): 21 to 60 s each on one H200.", "PBEsol single point, with a search for lower electronic states, in our DFT code, 23 runs (110 to 189 atoms): 14 to 33 s each on one H200.", "RPBE single point, with a search for lower electronic states, in our DFT code, 23 runs (110 to 189 atoms): 14 to 34 s each on one H200.", "r²SCAN single points on proposed structures in our DFT code, 7 runs (187 atoms): 327 to 761 s each on 16 vCPUs (AMD EPYC, Intel Xeon, Intel Xeon 6975P-C).", "r²SCAN relaxation in our DFT code, 12 runs (187 atoms): 11 to 25 s each on one H100.", "r²SCAN climbing-image elastic band in our DFT code, 15 runs (187 atoms): 28 to 61 s each on one H100.", "r²SCAN single point, with a search for lower electronic states, in our DFT code, in which at least one calculation stopped for want of memory, 14 runs (187 atoms): 1,415 to 4,113 s each on 16 vCPUs (AMD EPYC, AMD EPYC 9755, Intel Xeon, Intel Xeon 6975P-C).", "r²SCAN single point, with a search for lower electronic states, in our DFT code, 17 runs (187 atoms): 163 to 329 s each on one H100.", "r²SCAN vibrations, for some of the atoms, in our DFT code, 10 runs (187 atoms): 207 to 258 s each on one H100.", "r²SCAN vibrations, for some of the atoms, in our DFT code, 16 runs (187 atoms): 6,415 to 20,132 s each on 16 vCPUs (AMD EPYC, Intel Xeon, Intel Xeon 6975P-C, Intel Xeon Platinum 8375C).", "PBEsol single point, with a search for lower electronic states, in our DFT code, 4 runs (187 atoms): 30 to 31 s each on one H100.", "RPBE single point, with a search for lower electronic states, in our DFT code, 4 runs (187 atoms): 33 to 48 s each on one H100.", "search for forms and paths on a learned potential (187 atoms): 5,055 s on 32 vCPUs (AMD EPYC).", "r²SCAN single points on proposed structures in our DFT code, 2 runs (187 atoms): 9 to 23 s each on one H100."]}